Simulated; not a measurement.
{"formula": "FrAcF4", "space_group": "P4/mmm", "property": "Bader charges", "method": {"name": "r²SCAN, with Bader's analysis of the density", "program": "our DFT code", "known_error": "In our tests on over 100 crystals, our DFT code's and VASP's mean charges of an element differed by 0.01 e in the median, and by about 0.3 e at most, in perchlorates, where our DFT code's match a calculation with all the electrons."}, "notes": ["A Bader charge is not an oxidation state: in a salt it's usually smaller, and in an alloy it also counts how the atoms share the space.", "Our own script averages the atoms' charges, and gives any maximum of the density on a bond between two like atoms of a non-metal or metalloid to those atoms.", "The values leave out spin–orbit coupling.", "The remaining notes are on the crystal's structure and ground state.", "Nearly all the compounds of Fr from which the hull is built are copies of like elements' compounds, so a missing competing phase is likelier than usual.", "The gap of a halide in r²SCAN is typically 25 to 35% too narrow, by our tests.", "With spin–orbit coupling a gap in r²SCAN is usually too narrow, so it needn't be nearer the real one than the gap without."], "structure": {"cell": {"a": 4.261, "c": 7.183}, "sites": [["Fr", "1a", 0, 0, 0], ["Ac", "1d", 0.5, 0.5, 0.5], ["F", "4i", 0, 0.5, 0.3095]], "relaxed_in": "r²SCAN", "starting_structure": "a guess, made by putting other elements into another crystal's structure, with its cell estimated from like compounds, by learned potentials and a fit to DFT's volumes"}, "values": {"mean_charges_e": {"Fr": 0.93, "Ac": 2.48, "F": -0.85}, "mean_basin_volumes_Å3": {"Fr": 38.6, "Ac": 21.8, "F": 16.4}}, "ground_state": {"method": "r²SCAN", "program": "our DFT code", "energy_above_hull_meV_per_atom": 10, "magnetic_order": "none"}, "repeats": [{"of": "Bader's analysis", "report": ["The program critic2 divided VASP's r²SCAN density of our DFT code's structure among the atoms by Bader's method.", "Bader charges, in e, as each element's mean: Fr +0.93, Ac +2.48 and F −0.85."]}], "notes_on_the_results": {"notes": ["The basins leave out 3% of the cell, where the density is under 0.001 electrons per bohr³."]}, "run_times": {"this_property": ["Our DFT code, r²SCAN single point with Bader charges (6 atoms, 294 k-points): 13 s on 4 vCPUs (Intel Xeon)."]}}